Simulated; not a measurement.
{"formula": "Ba3CaGe2O6", "space_group": "P-3m1", "property": "elastic stiffness", "method": {"name": "r²SCAN, from the stresses under strains of about 1% with the atoms relaxed, at 0 K", "program": "dft", "known_error": "In our tests of r²SCAN on semiconductors and insulators without moments, the bulk modulus was typically 6% from the measured one (167 crystals), and the shear modulus 4%, mostly too high (57)."}, "notes": ["The constants are the independent ones, in Voigt's notation, with x along a and y in the plane of a and b.", "The first three moduli are a polycrystal's, as Hill's means of Reuss's and Voigt's bounds, and they give the sound speeds and the Debye temperature. The hydrostatic bulk modulus is a single crystal's, in the limit of zero pressure. The minimum conductivity is Cahill's estimate of what vibrations alone would carry in the same solid fully disordered, at high temperature, and isn't the crystal's.", "An elastically stable crystal can still have unstable vibrations.", "The remaining notes are on the crystal's structure and ground state.", "The gap in r²SCAN is typically 20 to 30% too narrow, by our tests."], "values": {"bulk_modulus_GPa": 74.1, "shear_modulus_GPa": 43.7, "young_modulus_GPa": 109, "poisson_ratio": 0.25, "elastically_stable": true, "elastic_constants_GPa": {"C11": 144, "C12": 46.5, "C13": 38.4, "C33": 134, "C44": 37.3, "C14": -6.7}, "density_g_per_cm3": 5.4, "hydrostatic_bulk_modulus_GPa": 74.0, "bulk_modulus_bounds_GPa": [74.0, 74.2], "shear_modulus_bounds_GPa": [42.8, 44.5], "universal_anisotropy_index": 0.2, "bulk_over_shear_modulus": 1.7, "young_moduli_along_x_y_z_GPa": [121, 121, 119], "linear_compressibilities_along_x_y_z_per_TPa": [4.25, 4.25, 5.02], "longitudinal_sound_speed_km_per_s": 4.95, "transverse_sound_speed_km_per_s": 2.84, "mean_sound_speed_km_per_s": 3.16, "debye_temperature_K": 360, "minimum_lattice_thermal_conductivity_W_per_m_K": 0.87}, "structure": {"cell": {"a": 5.935, "c": 6.988}, "sites": [["Ba", "1a", 0, 0, 0], ["Ba", "2d", "1/3", "2/3", 0.357], ["Ca", "1b", 0, 0, 0.5], ["Ge", "2d", "1/3", "2/3", 0.8306], ["O", "6i", 0.1782, 0.8218, 0.6976]], "relaxed_in": "r²SCAN", "starting_structure": "a guess, made by putting other elements into another crystal's structure, and relaxing or resizing it with learned potentials"}, "ground_state": {"method": "r²SCAN", "program": "dft", "energy_above_hull_meV_per_atom": 0, "magnetic_order": "none"}, "run_times": {"this_property": ["r²SCAN relaxation in a fixed cell for the elastic constants, 5 runs (12 atoms, 5×5×5 k-mesh): from 9 s (4 steps) to 16 s (5 steps) on 16 vCPUs (AMD EPYC), summing to 67 s."]}}